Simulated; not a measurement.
{"formula": "Ba7Al4Si9", "space_group": "Fmm2", "property": "Bader charges", "method": {"name": "r²SCAN, with Bader's analysis of the density", "program": "our DFT code", "known_error": "In our tests on over 100 crystals, our DFT code's and VASP's mean charges of an element differed by 0.01 e in the median, and by about 0.3 e at most, in perchlorates, where our DFT code's match a calculation with all the electrons."}, "notes": ["Sites are numbered by element in the order of the structure's list, and are given only where an element's atoms differ by 0.05 e or more.", "A Bader charge is not an oxidation state: in a salt it's usually smaller, and in an alloy it also counts how the atoms share the space.", "Our own script averages the atoms' charges, and gives any maximum of the density on a bond between two like atoms of a non-metal or metalloid to those atoms.", "Electrons between the atoms, as in an electride, count as an atom's unless the density has a maximum there."], "values": {"mean_charges_e": {"Ba": 1.2, "Al": 1.33, "Si": -1.53}, "charges_of_unlike_sites_e": {"Ba1": 1.23, "Ba2": 1.18, "Ba3": 1.21, "Si1": -1.22, "Si2": -1.51, "Si3": -1.8, "Si4": -1.25, "Si5": -1.69}, "mean_basin_volumes_Å3": {"Ba": 29.2, "Al": 13.7, "Si": 33.8}}, "structure": {"cell": {"a": 10.437, "b": 25.491, "c": 8.472}, "sites": [["Ba", "4a", 0, 0, 0], ["Ba", "8b", 0.25, 0.25, 0.0774], ["Ba", "16e", 0.2248, 0.1015, 0.3308], ["Al", "8c", 0, 0.0631, 0.625], ["Al", "8c", 0, 0.2016, 0.8322], ["Si", "4a", 0, 0, 0.3968], ["Si", "8c", 0, 0.1487, 0.0748], ["Si", "8c", 0, 0.1576, 0.5749], ["Si", "8c", 0, 0.2019, 0.3183], ["Si", "8d", 0.1799, 0, 0.5967]], "relaxed_in": "r²SCAN", "starting_structure": "a guess, made by putting other elements into another crystal's structure, and relaxing or resizing it with learned potentials"}, "ground_state": {"method": "r²SCAN", "program": "our DFT code", "energy_above_hull_meV_per_atom": 2, "magnetic_order": "none"}, "run_times": {"this_property": ["Our DFT code, r²SCAN single point with Bader charges (20 atoms, 160 k-points): 28 s on 16 vCPUs (AMD EPYC)."]}}